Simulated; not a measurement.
{"formula": "Fr2AgCl7", "space_group": "I4/mmm", "property": "relaxed structure and formation energy", "method": {"name": "r²SCAN+rVV10", "program": "dft", "known_error": "On compounds with a large volume per atom in our tests, it missed measured formation enthalpies by 0.06 eV per atom and volumes by 1.7% on average."}, "notes": ["The values with spin–orbit coupling rest on a further run, with no atom moved. All the others leave it out.", "The hull is built from a list of measured and predicted phases of these elements, in the same method. Most of those were relaxed by a learned potential and then loosely by DFT, which in a few left the potential's cell as it was.", "A label such as Cl1 counts that element's sites, in the structure's order.", "The formation energy is relative to bcc Fr (a calculated form, as the solid has never been made), fcc Ag and Cl₂ molecules.", "Nearly all the compounds of Fr from which the hull is built are copies of like elements' compounds, so a missing competing phase is likelier than usual.", "DFT overbinds the Cl₃⁻ ion. In our test of the free ion, Cl⁻ and Cl₂ bind by 1.07 eV in CCSD(T), but by 1.50 in r²SCAN and 1.29 in HSE06. So a crystal that holds it can seem more stable than it is, by about that difference for each ion. In our tests on three salts of Br₃⁻ and I₃⁻, which are measured from the solid halogens, r²SCAN and HSE06 differed by under 0.1 eV, against 0.6 to 0.7 for those of F₃⁻.", "Francium has no stable isotope, so this crystal is radioactive.", "r²SCAN+rVV10 puts Cu's and Ag's filled d levels too high, so such a compound's gap is typically 1 to 2 eV too narrow, and can close."], "structure": {"cell": {"a": 7.634, "c": 10.447}, "sites": [["Fr", "4d", 0, 0.5, 0.25], ["Ag", "2a", 0, 0, 0], ["Cl", "2b", 0, 0, 0.5], ["Cl", "4e", 0, 0, 0.2809], ["Cl", "8h", 0.2155, 0.2155, 0]], "relaxed_in": "r²SCAN+rVV10", "before_relaxation": {"source": "a guess, made by putting other elements into another crystal's structure, with its cell estimated from like compounds, by learned potentials and a fit to DFT's volumes", "space_group": "C2/m", "cell": {"a": 12.449, "b": 7.211, "c": 8.829, "beta": 121.34}, "sites": [["Fr", "4i", 0.2553, 0, 0.7432], ["Ag", "2a", 0, 0, 0], ["Cl", "2d", 0, 0.5, 0.5], ["Cl", "4i", 0.2816, 0, 0.3551], ["Cl", "8j", 0.0361, 0.2293, 0.8445]]}}, "values": {"formation_energy_eV_per_atom": -1.23, "energy_above_hull_meV_per_atom": 6, "band_gap_eV": 1.04, "gap_is_direct": false, "least_direct_gap_eV": 1.06, "density_g_per_cm3": 4.38, "volume_Å3_per_atom": 30.44, "magnetic_order": "none", "formation_energy_with_spin_orbit_eV_per_atom": -1.23, "band_gap_with_spin_orbit_eV": 1.03, "least_direct_gap_with_spin_orbit_eV": 1.05, "dimensions_of_bonding": 3, "is_polar": false, "nearest_neighbours_Å": {"Cl–Cl": 2.29, "Ag–Cl": 2.33, "Fr–Cl": 3.77}, "neighbours": {"Fr": "12 Cl (8 at 3.77 and 4 at 3.83 Å) [FrCl₁₂ cuboctahedron]", "Ag": "6 Cl (4 at 2.33 and 2 at 2.93 Å) [AgCl₆ octahedron, uneven bonds]", "Cl1": "2 Cl at 2.29 Å (180° apart)", "Cl2": "1 Cl at 2.29 Å, 1 Ag at 2.93 Å (Cl–Cl–Ag 180°) and 4 Fr at 3.83 Å", "Cl3": "1 Ag at 2.33 Å and 4 Fr at 3.77 Å"}, "lowest_mixture_of_other_formulas": [{"formula": "FrAgCl3", "space_group": "I4/mmm", "share_of_atoms": 0.5, "formation_energy_eV_per_atom": -1.383, "structure_is_by_analogy": true}, {"formula": "FrCl5", "space_group": "C2/m", "share_of_atoms": 0.3, "formation_energy_eV_per_atom": -0.95, "structure_is_by_analogy": true}, {"formula": "FrCl3", "space_group": "Pnma", "share_of_atoms": 0.2, "formation_energy_eV_per_atom": -1.294, "structure_is_by_analogy": true}], "energy_above_that_mixture_meV_per_atom": 6}, "notes_on_the_results": {"notes": ["DFT reaches this structure both by itself and after a learned potential has taken the relaxation's first steps. No distortion of lower symmetry was looked for, except any that an order of spins or orbitals brings, so the crystal may be unstable against one.", "The crystal's relaxation began in space group C2/m with 10 atoms in the primitive cell, and ended within 0.03 Å of the higher symmetry of space group I4/mmm.", "No other structure of this formula was found to lie lower.", "No moments survive from a start with parallel spins.", "The band gap is indirect, from the zone-boundary point k = (0, 0, 1) to the zone-boundary point k = (0.5, 0.5, 0). The least direct gap lies at a point near k = (0.5, 0.5, 0.44). Here k is in the reciprocal axes of the conventional cell."]}, "run_times": {"relaxation_and_ground_state": ["The learned potential PET-MAD, first guess at the structure, which DFT may not use (10 atoms): 13 s on 4 vCPUs (AMD EPYC).", "r²SCAN+rVV10 single point, 3 runs (10 atoms): from 32 s (24 k-points) to 95 s (36 k-points, spin-polarised) on 4 vCPUs (Intel Xeon), summing to 3.5 min.", "r²SCAN+rVV10 relaxation, 2 runs (10 atoms, 3×3×3 k-mesh): 78 s (2 steps) and 3.5 min (9 steps) on 4 vCPUs (Intel Xeon).", "r²SCAN+rVV10 relaxation, 2 runs (10 atoms): 40 s (5×5×5 k-mesh, 2 steps) and 2.5 min (36 k-points, 11 steps) on 16 vCPUs (Intel Xeon).", "r²SCAN+rVV10 single point with band energies (10 atoms, 3×3×3 k-mesh, bands at 79 k-points): 18 s on 16 vCPUs (Intel Xeon).", "r²SCAN+rVV10 single point with band energies, 5 runs (10 atoms, 3×3×3 k-mesh): from 36 s (bands at 15 k-points) to 70 s (bands at 27 k-points) on 4 vCPUs (Intel Xeon), summing to 4.0 min.", "r²SCAN+rVV10+SOC single point with band energies (10 atoms, 24 k-points, bands at 11 k-points): 56 s on 16 vCPUs (Intel Xeon).", "Together these used 2.0 vCPU-hours."]}}